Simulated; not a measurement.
{"property": "how strain changes a point defect's energies", "host": "zinc-blende ZnSe", "formula": "ZnSe", "defect": "Li on a site of Zn", "symbol": "Li_Zn", "method": "Plane-wave PAW DFT, in a supercell of 256 sites with one k-point away from Γ, Gaussian smearing of 0.01 eV and no symmetry, at 0 K and without vibrations, dispersion or spin–orbit coupling. Each charge starts from its own lowest site, structure and spin, which a search of many sites, rebonded shapes and random moves had found in r²SCAN and HSE06, without strain and with an older build. Other low shapes or spins were tried again here, and any that came lower was taken. HSE06 relaxed the atoms to 0.005 eV/Å without strain, and to 0.01 at each strain of the series. DD-r²SCAN and r²SCAN each moved the atoms again, without strain. Each method has its own lattice and elastic constants, and its cutoff's middle is 390 eV in HSE06, 450 eV in DD-r²SCAN and 450 eV in r²SCAN. DD-r²SCAN is a dielectric-dependent global hybrid on r²SCAN, whose 15.6% of exact exchange is the inverse of r²SCAN's optical permittivity. G₀W₀ gives only the slope of the host's gap, on r²SCAN's orbitals and lattice and among 6×6×6 k-points. Each relaxed cell was searched for lower electronic states. A strained one starts from the unstrained structure and magnetic order, so another form may come lower under strain. Dipoles come from the stress less the perfect supercell's, averaged over the defect's own symmetry. Charged formation energies have Kumagai and Oba's correction, with r²SCAN's static permittivity and its slope in the strain. Their dipoles take the band edge's own slope, in place of the program's estimated offset.", "known_error": "Against measurements, and as a share of their mean size, HSE06 missed the volumes of 12 dopants in Si, Ge, GaAs and diamond by 20% on average, the pressure shifts of 16 levels in Si, Ge, GaAs and InP by 19%, and the traceless dipoles of 6 defects in Si and diamond by 26%, with every clear sign right. Most of those levels' shifts are largely the band's own. No other host was checked, and so no oxide or nitride.", "definitions": "Strain and stress are positive in tension. The conventional cell's a lies along x and its b in the plane of x and y, and tensors are listed as xx, yy, zz, yz, xz and xy. The elastic dipole is minus the formation energy's slope in the strain, with the atoms' chemical potentials fixed. The relaxation volume is that energy's slope in the pressure, where 1 Å³ is 6.24 meV/GPa. It's the crystal's change of volume at a fixed number of sites. An atom's listed neighbours are only its nearest, and may leave out bonds that are over about a tenth longer. A charged defect's values depend on where its electrons go, and have the Fermi level tied to the valence band's top unless they name the conduction band. Where a strain splits either edge, dipoles and slopes take its mean, while the series takes the highest valence state and the lowest conduction one. Under biaxial strain the crystal is a film on the named plane with a free face, and under uniaxial stress a bar along the named direction with free sides, both by linear elasticity.", "notes": [], "host_crystal": {"space_group": "F-43m", "a_b_c_Å": {"HSE06": [5.701, 5.701, 5.701], "DD-r²SCAN": [5.664, 5.664, 5.664], "r²SCAN": [5.667, 5.667, 5.667]}, "volume_per_atom_Å3": {"HSE06": 23.16, "DD-r²SCAN": 22.71, "r²SCAN": 22.74}, "bulk_modulus_GPa": {"HSE06": 62, "DD-r²SCAN": 67, "r²SCAN": 65}, "elastic_constants_in_HSE06_GPa": {"C11": 87, "C12": 50, "C44": 40}, "band_gap_eV": {"HSE06": 2.34, "DD-r²SCAN": 2.82, "r²SCAN": 1.88}, "gap_under_pressure_meV_per_GPa": {"HSE06": 72.1, "DD-r²SCAN": 69.9, "r²SCAN": 65.6, "G₀W₀": 77.5}, "dipole_to_add_per_unit_charge_for_the_conduction_band_in_HSE06_eV": [4.5, 4.5, 4.5, 0.0, 0.0, 0.0]}, "states": [{"charge": -1, "net_spin_μB": 0, "structure_in_HSE06": {"point_group_within_0.04_Å": "-43m", "in_words": "One Li has 4 Se at 2.48 Å, and lies on a site of Zn, which in the perfect crystal has 4 neighbours at a mean 2.47 Å.", "nearest_atoms_Å": ["Li 0.00 0.00 0.00", "Se 1.43 1.43 1.44", "Se 1.43 -1.44 -1.43", "Se -1.43 1.43 -1.43", "Se -1.43 -1.44 1.43"]}, "Bader_charges_and_volumes_in_HSE06": "Li +0.87 e and 3.6 Å³; the perfect host's Se -0.86 e and 31.6 Å³; the perfect host's Zn +0.86 e and 14.7 Å³", "elastic_dipole_eV": {"HSE06": [-0.5, -0.5, -0.5, 0.0, 0.0, 0.0], "DD-r²SCAN": [-0.4, -0.4, -0.4, 0.0, 0.0, 0.0], "r²SCAN": [-0.4, -0.4, -0.4, 0.0, 0.0, 0.0]}, "relaxation_volume_Å3": {"HSE06": -1.2, "DD-r²SCAN": -0.9, "r²SCAN": -1.1}, "relaxation_volume_with_the_Fermi_level_at_the_conduction_band_Å3": {"HSE06": -12.7, "DD-r²SCAN": -12.1, "r²SCAN": -11.6}, "slopes_of_the_formation_energy": {"meV_per_%_of_biaxial_strain": {"(0 0 1)": {"HSE06": 4, "DD-r²SCAN": 3, "r²SCAN": 4}}, "meV_per_%_of_strain_under_uniaxial_stress": {"[1 1 0]": {"HSE06": 2, "DD-r²SCAN": 2, "r²SCAN": 2}}}}], "agreement_of_the_methods": "Each of the defect's volumes and slopes has 3 methods. Of the 2 that aren't close to zero, they agree on every sign, and their range is a median 16% of the largest size.", "series_in_HSE06": {"hydrostatic_pressure": {"volume_change_%": [-1.5, 0.0, 1.5], "pressure_GPa": [0.97, 0.0, -0.9], "band_gap_eV": [2.405, 2.338, 2.271], "charge_-1": {"change_in_formation_energy_meV": [-10, 0, 4], "mean_distance_from_Li_to_its_4_nearest_Se_Å": [2.46, 2.484, 2.507]}}, "biaxial_strain_on_(0 0 1)": {"strain_%": [-2.0, -1.0, 0.0, 1.0, 2.0], "stress_GPa": [-1.68, -0.82, 0.0, 0.77, 1.49], "volume_change_per_unit_strain": 0.85, "band_gap_eV": [2.349, 2.346, 2.338, 2.247, 2.16], "rise_of_the_valence_top_beyond_its_mean_slope_meV": [60, 28, 0, 51, 98], "what_spin–orbit_coupling_would_add_to_that_rise_meV": [1, 0, 0, -23, -39], "charge_-1": {"change_in_formation_energy_meV": [-77, -35, 0, -50, -99], "mean_distance_from_Li_to_its_4_nearest_Se_Å": [2.459, 2.471, 2.484, 2.497, 2.511]}}, "uniaxial_stress_along_[1 1 0]": {"strain_%": [-1.0, 0.0, 1.0], "stress_GPa": [-0.81, 0.0, 0.78], "volume_change_per_unit_strain": 0.43, "band_gap_eV": [2.31, 2.338, 2.292], "rise_of_the_valence_top_beyond_its_mean_slope_meV": [45, 0, 26], "what_spin–orbit_coupling_would_add_to_that_rise_meV": [-20, 0, -5], "charge_-1": {"change_in_formation_energy_meV": [-48, 0, -25], "mean_distance_from_Li_to_its_4_nearest_Se_Å": [2.478, 2.484, 2.491]}}}, "run_times": ["r²SCAN relaxation and search for lower states of the perfect supercell, in the DFT code (256 atoms): 343 s on 32 vCPUs (Intel Xeon).", "r²SCAN relaxation, in the DFT code, 2 runs (256 atoms): 472 to 490 s each on 16 vCPUs (Intel Xeon 6975P-C).", "HSE06 relaxation and search for lower states of the perfect supercell, in the DFT code (256 atoms): 89 s on one H100.", "HSE06 relaxation and search for lower states, in the DFT code (256 atoms): 104 s on one H100.", "HSE06 relaxations and searches for lower states under strain of the perfect supercell, in the DFT code, 3 runs (256 atoms): 170 to 328 s each on one H100.", "HSE06 relaxations and searches for lower states under strain, in the DFT code (256 atoms): 740 s on one H100.", "DD-r²SCAN relaxation and search for lower states of the perfect supercell, in the DFT code (256 atoms): 132 s on one H100.", "DD-r²SCAN relaxation and search for lower states, in the DFT code (256 atoms): 136 s on one H100.", "r²SCAN relaxation and search for lower states, in the DFT code (256 atoms): 461 s on 32 vCPUs (Intel Xeon 6975P-C)."]}